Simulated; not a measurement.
{"formula": "Sr3SbP", "space_group": "Pnma", "property": "infrared spectrum", "method": {"name": "r²SCAN+rVV10, from the harmonic vibrations at Γ and the Born charges, with the response to a field in r²SCAN", "program": "dft", "known_error": "In our tests of r²SCAN on 200 measured infrared and Raman lines of 41 crystals, half of the frequencies were within 1.6% and nine in ten within 7%, soft ones worst, but no intensity was compared with a measurement."}, "notes": ["By symmetry, the optical modes are 7Ag + 5B1g + 7B2g + 5B3g, seen in Raman spectra alone; 9B1u + 7B2u + 9B3u, seen in infrared spectra alone; and 8Au, seen in neither.", "Only a few kinds of bond are examined in naming a mode's motion, so it may also stretch others.", "The lines are at their harmonic, transverse frequencies. Stability away from Γ wasn't calculated. Intensities are areas, averaged over directions and for a mole of the formula as it's written. A relative one has the largest as 100, and is null where symmetry forbids the line. Brackets give the direction of the field that is absorbed. Only the main shares of the kinetic energy are given.", "The values leave out spin–orbit coupling.", "The remaining notes are on the crystal's structure and ground state.", "The gap in r²SCAN+rVV10 is typically 20 to 30% too narrow, by our tests."], "caution": "The crystal's structure or ground state is in some doubt; see the notes after the results.", "values": {"infrared_active_lines": 25, "strongest_line_cm-1": 230, "its_intensity_km_per_mol": 380, "total_intensity_km_per_mol": 1733, "highest_polar_longitudinal_frequency_cm-1": 283, "lines": [{"frequency_cm-1": 30, "symmetry": "Au", "relative_intensity": null, "raman_active": false, "kinetic_energy": "Sr 70%, Sb 28%"}, {"frequency_cm-1": 44, "symmetry": "B2u (∥ b)", "relative_intensity": 19, "raman_active": false, "kinetic_energy": "Sr 76%, Sb 21%"}, {"frequency_cm-1": 45, "symmetry": "B1g", "relative_intensity": null, "raman_active": true, "kinetic_energy": "Sr 80%, Sb 20%"}, {"frequency_cm-1": 52, "symmetry": "Ag", "relative_intensity": null, "raman_active": true, "kinetic_energy": "Sr 90%"}, {"frequency_cm-1": 55, "symmetry": "B3g", "relative_intensity": null, "raman_active": true, "kinetic_energy": "Sr 68%, Sb 32%"}, {"frequency_cm-1": 56, "symmetry": "B3u (∥ a)", "relative_intensity": 7, "raman_active": false, "kinetic_energy": "Sr 54%, Sb 43%"}, {"frequency_cm-1": 58, "symmetry": "B2g", "relative_intensity": null, "raman_active": true, "kinetic_energy": "Sb 56%, Sr 44%"}, {"frequency_cm-1": 59, "symmetry": "B1u (∥ c)", "relative_intensity": 0, "raman_active": false, "kinetic_energy": "Sr 60%, Sb 36%"}, {"frequency_cm-1": 61, "symmetry": "Ag", "relative_intensity": null, "raman_active": true, "kinetic_energy": "Sb 62%, Sr 38%"}, {"frequency_cm-1": 62, "symmetry": "Au", "relative_intensity": null, "raman_active": false, "kinetic_energy": "Sr 61%, Sb 38%"}, {"frequency_cm-1": 65, "symmetry": "B1g", "relative_intensity": null, "raman_active": true, "kinetic_energy": "Sr 63%, Sb 37%"}, {"frequency_cm-1": 67, "symmetry": "B1u (∥ c)", "relative_intensity": 15, "raman_active": false, "kinetic_energy": "Sr 86%"}, {"frequency_cm-1": 74, "symmetry": "B2g", "relative_intensity": null, "raman_active": true, "kinetic_energy": "Sr 86%"}, {"frequency_cm-1": 79, "symmetry": "Ag", "relative_intensity": null, "raman_active": true, "kinetic_energy": "Sr 97%"}, {"frequency_cm-1": 79, "symmetry": "B3u (∥ a)", "relative_intensity": 0, "raman_active": false, "kinetic_energy": "Sr 96%"}, {"frequency_cm-1": 81, "symmetry": "Au", "relative_intensity": null, "raman_active": false, "kinetic_energy": "Sr 64%, Sb 23%"}, {"frequency_cm-1": 82, "symmetry": "B3u (∥ a)", "relative_intensity": 4, "raman_active": false, "kinetic_energy": "Sr 60%, Sb 36%"}, {"frequency_cm-1": 82, "symmetry": "B3g", "relative_intensity": null, "raman_active": true, "kinetic_energy": "Sb 62%, Sr 38%"}, {"frequency_cm-1": 83, "symmetry": "B2u (∥ b)", "relative_intensity": 12, "raman_active": false, "kinetic_energy": "Sr 56%, Sb 30%"}, {"frequency_cm-1": 86, "symmetry": "Au", "relative_intensity": null, "raman_active": false, "kinetic_energy": "Sr 78%, P 20%"}, {"frequency_cm-1": 92, "symmetry": "B1u (∥ c)", "relative_intensity": 5, "raman_active": false, "kinetic_energy": "Sr 48%, Sb 47%"}, {"frequency_cm-1": 92, "symmetry": "Ag", "relative_intensity": null, "raman_active": true, "kinetic_energy": "Sb 74%, Sr 26%"}, {"frequency_cm-1": 95, "symmetry": "B2g", "relative_intensity": null, "raman_active": true, "kinetic_energy": "Sb 54%, Sr 46%"}, {"frequency_cm-1": 102, "symmetry": "B2u (∥ b)", "relative_intensity": 0, "raman_active": false, "kinetic_energy": "Sr 75%"}, {"frequency_cm-1": 103, "symmetry": "B3u (∥ a)", "relative_intensity": 0, "raman_active": false, "kinetic_energy": "Sr 61%, Sb 27%"}, {"frequency_cm-1": 105, "symmetry": "B2g", "relative_intensity": null, "raman_active": true, "kinetic_energy": "Sr 52%, Sb 48%"}, {"frequency_cm-1": 110, "symmetry": "B1u (∥ c)", "relative_intensity": 4, "raman_active": false, "kinetic_energy": "Sr 71%, Sb 22%"}, {"frequency_cm-1": 110, "symmetry": "B1g", "relative_intensity": null, "raman_active": true, "kinetic_energy": "Sr 65%, Sb 35%"}, {"frequency_cm-1": 117, "symmetry": "Au", "relative_intensity": null, "raman_active": false, "kinetic_energy": "Sr 84%"}, {"frequency_cm-1": 117, "symmetry": "B3g", "relative_intensity": null, "raman_active": true, "kinetic_energy": "Sr 94%"}, {"frequency_cm-1": 118, "symmetry": "B2u (∥ b)", "relative_intensity": 14, "raman_active": false, "kinetic_energy": "Sr 87%"}, {"frequency_cm-1": 121, "symmetry": "Ag", "relative_intensity": null, "raman_active": true, "kinetic_energy": "Sr 92%"}, {"frequency_cm-1": 121, "symmetry": "B3u (∥ a)", "relative_intensity": 6, "raman_active": false, "kinetic_energy": "Sr 77%, Sb 22%"}, {"frequency_cm-1": 123, "symmetry": "B1u (∥ c)", "relative_intensity": 6, "raman_active": false, "kinetic_energy": "Sr 89%"}, {"frequency_cm-1": 127, "symmetry": "Ag", "relative_intensity": null, "raman_active": true, "kinetic_energy": "Sr 81%, Sb 19%"}, {"frequency_cm-1": 127, "symmetry": "B1g", "relative_intensity": null, "raman_active": true, "kinetic_energy": "Sr 98%"}, {"frequency_cm-1": 131, "symmetry": "B3u (∥ a)", "relative_intensity": 29, "raman_active": false, "kinetic_energy": "Sr 58%, Sb 40%"}, {"frequency_cm-1": 131, "symmetry": "Ag", "relative_intensity": null, "raman_active": true, "kinetic_energy": "Sr 76%, Sb 24%"}, {"frequency_cm-1": 132, "symmetry": "B3g", "relative_intensity": null, "raman_active": true, "kinetic_energy": "Sr 100%"}, {"frequency_cm-1": 132, "symmetry": "B1u (∥ c)", "relative_intensity": 15, "raman_active": false, "kinetic_energy": "Sr 57%, Sb 40%"}, {"frequency_cm-1": 135, "symmetry": "B2g", "relative_intensity": null, "raman_active": true, "kinetic_energy": "Sr 78%, Sb 22%"}, {"frequency_cm-1": 139, "symmetry": "B2g", "relative_intensity": null, "raman_active": true, "kinetic_energy": "Sr 95%"}, {"frequency_cm-1": 158, "symmetry": "B1g", "relative_intensity": null, "raman_active": true, "kinetic_energy": "Sr 94%"}, {"frequency_cm-1": 168, "symmetry": "B2g", "relative_intensity": null, "raman_active": true, "kinetic_energy": "Sr 99%"}, {"frequency_cm-1": 172, "symmetry": "B3g", "relative_intensity": null, "raman_active": true, "kinetic_energy": "Sr 100%"}, {"frequency_cm-1": 222, "symmetry": "B1u (∥ c)", "relative_intensity": 23, "raman_active": false, "kinetic_energy": "P 89%", "motion": "stretches Sr–P"}, {"frequency_cm-1": 224, "symmetry": "Au", "relative_intensity": null, "raman_active": false, "kinetic_energy": "P 86%", "motion": "stretches Sr–P"}, {"frequency_cm-1": 226, "symmetry": "B2u (∥ b)", "relative_intensity": 28, "raman_active": false, "kinetic_energy": "P 80%, Sr 20%", "motion": "stretches Sr–P"}, {"frequency_cm-1": 230, "symmetry": "B3u (∥ a)", "relative_intensity": 100, "raman_active": false, "kinetic_energy": "P 80%, Sr 20%", "motion": "stretches Sr–P"}, {"frequency_cm-1": 239, "symmetry": "B2u (∥ b)", "relative_intensity": 4, "raman_active": false, "kinetic_energy": "P 95%", "motion": "stretches Sr–P"}, {"frequency_cm-1": 239, "symmetry": "B3u (∥ a)", "relative_intensity": 0, "raman_active": false, "kinetic_energy": "P 95%", "motion": "stretches Sr–P"}, {"frequency_cm-1": 241, "symmetry": "Au", "relative_intensity": null, "raman_active": false, "kinetic_energy": "P 82%, Sr 18%", "motion": "stretches Sr–P"}, {"frequency_cm-1": 244, "symmetry": "B1u (∥ c)", "relative_intensity": 79, "raman_active": false, "kinetic_energy": "P 88%", "motion": "stretches Sr–P"}, {"frequency_cm-1": 255, "symmetry": "B2u (∥ b)", "relative_intensity": 73, "raman_active": false, "kinetic_energy": "P 83%, Sr 17%", "motion": "stretches Sr–P"}, {"frequency_cm-1": 257, "symmetry": "B1u (∥ c)", "relative_intensity": 0, "raman_active": false, "kinetic_energy": "P 97%", "motion": "stretches Sr–P"}, {"frequency_cm-1": 257, "symmetry": "Au", "relative_intensity": null, "raman_active": false, "kinetic_energy": "P 89%", "motion": "stretches Sr–P"}, {"frequency_cm-1": 272, "symmetry": "B3u (∥ a)", "relative_intensity": 12, "raman_active": false, "kinetic_energy": "P 94%", "motion": "stretches Sr–P"}]}, "structure": {"cell": {"a": 8.293, "b": 11.159, "c": 7.808}, "sites": [["Sr", "4c", 0.0502, 0.25, 0.117], ["Sr", "8d", 0.1942, 0.0588, 0.6906], ["Sb", "4c", 0.428, 0.25, 0.9783], ["P", "4a", 0, 0, 0]], "relaxed_in": "r²SCAN+rVV10", "starting_structure": "a guess, made by putting other elements into another crystal's structure, and relaxing or resizing it with learned potentials"}, "ground_state": {"method": "r²SCAN+rVV10", "program": "dft", "energy_above_hull_meV_per_atom": 0, "magnetic_order": "none"}, "notes_on_the_results": {"notes": ["The Born charges, as means over directions and each element's atoms, are 2.12 for Sr, −3.03 for Sb and −3.32 for P. A line's dipole needn't follow from the mean Born charges, since their principal values run from 1.66 to 2.45 for Sr.", "The remaining notes are on the crystal's structure and ground state.", "Learned potentials relaxed some other structures of this formula and put them higher, and DFT didn't calculate them, so one may still be lower."]}, "run_times": {"this_property": ["r²SCAN+rVV10 finite-difference Γ-point phonons with their ground state (20 atoms, 36 k-points): 3.9 min on 16 vCPUs (Intel Xeon).", "r²SCAN DFPT permittivity and Born charges with their ground state (20 atoms, 36 k-points, further k-points of its own for the field's response): 1.9 min on 16 vCPUs (Intel Xeon).", "Together these used 93 vCPU-minutes."]}}